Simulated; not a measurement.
{"material": "Pm-3m LaMg(100) on P4₂/mnm MgF₂(110)", "family": "metals on semiconductors and insulators", "design": {"substrate": "MgF2", "film": "LaMg", "fit": 1}, "method": "One abrupt interface between two stoichiometric slabs in vacuum, at 0 K, with the film strained to the substrate. Indices are on the axes of each space group's standard setting. Each crystal was relaxed beforehand in r²SCAN+rVV10 in VASP. The learned potential PET-MAD ranked its faces and endings, and with D3 chose the arrangement, and but for magnetic metals and some other magnets set the film's thinning and inner displacements and each slab's far face, which DFT holds as they are. r²SCAN+rVV10 in our DFT code (PAW, 480 eV, dipole correction) relaxed up to 6 Å on each side of the interface, and the same atoms of each slab alone, for up to three pairs of endings. The values are those of the pair with the highest work of separation less the cost of its two cuts, which is the potential's less what the bare slabs gain in DFT. Band edges are those of the unstrained bulk crystals in HSE06, plus any spin–orbit shift from r²SCAN in VASP, lined up by the atoms' potentials in each slab's middle, and followed to the interface along any field there.", "check_against_measurements": {"summary": "The barriers were compared with published measurements on 249 pairs, whatever face was measured and with a pair's two barriers related by its measured gap, and were 0.45 eV off for electrons and 0.53 for holes (root mean square), with the largest misses on wide gaps. Their differences between two substrates under one metal beat predicting none, though for electrons only narrowly without the gaps of over 5 eV, but those between two metals on one substrate didn't: they were 0.44 eV off against 0.38, though 70% of those measured at 0.2 eV or more had the right sign. The works were compared with those of 62 pairs, mostly from liquid drops on ceramics or glass and then raised by 28% (the median by which the solid metals' calculated surface energies exceed their liquids' measured surface tensions), and were 0.76 J/m² too high on average, most of all on nitrides, SiC and diamond, and their differences were worse than predicting none (1.04 against 0.54 J/m²). The dipole is unchecked. Where two metals' barriers were calculated to differ by 0.65 eV or more, the measured difference was typically a third of that, so a ranking of metals is the calculation's, and may not hold in real contacts. The 25 electron barriers that were calculated at 0.6 eV or less, with 1.5 eV or more for holes, were 0.5 eV too low on average. About a fifth of the library was added after this comparison: most of its magnets, ordered alloys and semimetals, every crystal of over 24 atoms, and those with Pr, Nd or a noble gas. Eleven electron barriers with those metals, seven of them Cr's, were then 0.77 eV off, or 0.43 without Cr on BN, which was 2.2 eV too low. Three more were stopped unfinished.", "properties": {"electron barrier": {"bar": "missed, with an error in a change of substrate of 0.63 eV, against a bar of 0.40 and 1.31 for predicting no change", "least_change_taken_as_resolved": "0.65 eV"}, "hole barrier": {"bar": "missed, with an error in a change of substrate of 0.80 eV, against a bar of 0.40 and 1.71 for predicting no change", "least_change_taken_as_resolved": "0.8 eV"}}, "failed": {"a barrier's change between two metals on one substrate": "an error of 0.44 eV, against a bar of 0.40 and 0.38 for predicting no change", "work of separation": "an error in a change of 1.04 J/m², against a bar of 0.45 and 0.54 for predicting no change"}}, "known_limit": "Against measurements of liquid metals on crystals with a gap, this method's works of separation did worse than predicting no change. They are those of ideal, clean faces, and can be many times the measured ones, above all on diamond, SiC and nitrides.", "warnings": ["Nothing tests how far the two crystals would react in time, or whether this interface could be grown. Other faces, endings or oxygen contents can give very different values."], "substrate": {"formula": "MgF2", "space_group": "P4_2/mnm", "lattice_lengths_A": [4.586, 4.586, 3.027], "face": "(110)", "cells_in_the_ending": 1, "outer_planes_before_relaxing": "F, Mg₂F₂ at 1.3 Å, F at 2.6 Å", "on_the_relaxed_bare_face": "each element's outermost atom lies at a depth of 0.0 Å for F and 1.1 Å for Mg", "hse06_gap_eV": 9.63, "r2scan_rvv10_gap_without_spin_orbit_coupling_eV": 8.14, "spin_orbit_coupling_included": false, "bare_ionisation_energy_eV": 11.38, "bare_electron_affinity_eV": 1.75}, "film": {"formula": "LaMg", "space_group": "Pm-3m", "lattice_lengths_A": [3.963, 3.963, 3.963], "face": "(100)", "cells_in_the_ending": 1, "outer_planes_before_relaxing": "La, Mg at 2.0 Å", "on_the_relaxed_bare_face": "each element's outermost atom lies at a depth of 0.0 Å for La and 1.8 Å for Mg", "note": "The lattice lengths are the unstrained crystal's, and the bare levels the strained film's.", "bare_work_function_eV": 2.53}, "fit": "5 cells of LaMg(100) on 4 of MgF₂(110), with [02-1] along [1-12], in 78.5 Å² and 174 atoms; the film is strained by +3.5% and −3.4% in the plane and −0.2% along its normal", "values": {"electron_barrier_eV": 1.76, "hole_barrier_eV": 7.87, "work_of_separation_J_per_m2": 0.77, "shortest_distance_across_A": 2.48, "interface_dipole_eV": -0.98}, "standard_errors": {}, "definitions": {"electron_barrier_eV": "The substrate's conduction edge less the Fermi level.", "hole_barrier_eV": "The Fermi level less the substrate's valence edge.", "work_of_separation_J_per_m2": "The energy to part the interface into two relaxed slabs, with the film still strained.", "shortest_distance_across_A": "The shortest distance between an atom of the substrate and one of the film.", "interface_dipole_eV": "How far joining raises the film's levels against the substrate's, from where a common vacuum level puts them."}, "search": ["the learned potential PET-MAD, with D3's dispersion, relaxed 32 placings of 2 pairs of endings, and has a work of separation of 0.77 J/m² for this one", "MgF₂ ends, before relaxing and in one cell of its face, in F, Mg₂F₂ at 1.3 Å, F at 2.6 Å", "LaMg ends, before relaxing and in one cell of its face, in La, Mg at 2.0 Å"], "other_endings": ["in the same DFT with LaMg ending in Mg, La at 2.0 Å, which ranks 0.19 J/m² behind: electron barrier 1.74 eV, hole barrier 7.89 eV, dipole +0.03 eV and work of separation 0.58 J/m², with a bare work function of 3.52 eV for LaMg and Mg–F nearest across (its joined cell's furthest atom, of Mg, moved 0.56 Å)"], "bonding": "shortest distance across 2.48 Å (La–F, the film's atom first); contacts within 1.17 times their covalent radii and 0.7 Å of both atoms' shortest: La–F 6.4 per nm² at 2.48–2.94 Å, La–Mg 2.5 per nm² at 3.74–3.77 Å", "structure": {"cell_A": [[6.053, 6.486, 0.0], [-6.053, 6.486, 0.0], [0.0, 0.0, 44.8]], "symbols": "F Mg Mg F F F F Mg Mg F F F F Mg Mg F F F F Mg Mg F F F F Mg Mg F F F F Mg Mg F F F F Mg Mg F F F F Mg Mg F F F F Mg Mg F F F F Mg Mg F F F F Mg Mg F F F F Mg Mg F F F F Mg Mg F F F F Mg Mg F F F F Mg Mg F F F F Mg Mg F F F F Mg Mg F F F F Mg Mg F F F F Mg Mg F F F F Mg Mg F F F F Mg Mg F F F F Mg Mg F F F F Mg Mg F F F F Mg Mg F F F Mg La Mg La Mg La Mg La Mg La Mg La Mg La Mg La Mg La Mg La Mg La Mg La Mg La Mg La Mg La", "substrate_atoms": 144, "positions_from_the_learned_potential_A": [[-3.03, 6.49, 6.96], [-3.02, 9.73, 8.36], [-1.52, 6.49, 8.11], [-1.51, 8.5, 8.16], [-1.51, 10.96, 8.14], [-3.03, 6.48, 9.51], [3.03, 3.25, 10.27], [-3.03, 6.49, 11.49], [-1.51, 9.73, 11.57], [4.54, 5.2, 11.53], [-1.51, 7.77, 11.52], [-3.03, 9.73, 12.82], [-3.03, 6.49, 13.5], [-3.03, 9.73, 14.78], [-1.51, 6.49, 14.78], [-1.51, 8.45, 14.78], [-1.51, 11.01, 14.78], [-3.03, 6.49, 16.06], [-3.03, 9.73, 16.74], [-3.03, 6.49, 18.02], [-1.51, 9.73, 18.02], [4.54, 5.21, 18.02], [-1.51, 7.77, 18.02], [-3.03, 9.73, 19.3], [-3.03, 6.49, 19.99], [3.02, 3.25, 21.25], [-1.51, 6.49, 21.2], [-1.52, 8.45, 21.33], [-1.51, 11.01, 21.33], [-3.03, 6.48, 22.54], [2.99, 3.24, 23.27], [-3.02, 6.49, 24.43], [-1.5, 9.73, 24.45], [4.59, 5.21, 24.61], [-1.51, 7.75, 24.59], [-2.96, 9.75, 25.79], [-0.0, 0.01, 6.96], [0.0, 3.24, 8.36], [-4.54, 6.49, 8.11], [1.52, 2.02, 8.16], [1.52, 4.47, 8.14], [-0.0, 12.97, 9.51], [-0.0, 3.25, 10.27], [0.0, 0.0, 11.49], [1.51, 3.24, 11.57], [1.51, 5.2, 11.53], [-4.54, 7.77, 11.52], [0.0, 3.24, 12.82], [0.0, 0.0, 13.5], [0.0, 3.24, 14.78], [-4.54, 6.49, 14.78], [1.51, 1.96, 14.78], [1.51, 4.52, 14.78], [0.0, 0.0, 16.06], [0.0, 3.24, 16.74], [0.0, 0.0, 18.02], [1.51, 3.24, 18.02], [1.51, 5.21, 18.02], [-4.54, 7.77, 18.02], [0.0, 3.24, 19.3], [0.0, 0.0, 19.99], [-0.0, 3.24, 21.26], [-4.54, 6.49, 21.19], [1.51, 1.96, 21.33], [1.5, 4.52, 21.33], [-6.04, 6.49, 22.51], [-0.0, 3.25, 23.33], [-0.01, 12.96, 24.37], [1.51, 3.23, 24.58], [1.42, 5.22, 24.8], [-4.55, 7.74, 24.66], [-0.0, 3.26, 25.95], [-0.0, 6.49, 6.96], [0.0, 9.73, 8.36], [1.51, 6.49, 8.11], [1.52, 8.5, 8.16], [1.52, 10.96, 8.14], [-0.0, 6.48, 9.51], [-0.0, 9.73, 10.27], [0.0, 6.49, 11.49], [1.51, 9.73, 11.57], [-4.54, 5.2, 11.53], [1.51, 7.77, 11.52], [-0.0, 9.73, 12.82], [0.0, 6.49, 13.5], [-0.0, 9.73, 14.78], [1.51, 6.49, 14.78], [1.51, 8.45, 14.78], [1.51, 11.01, 14.78], [0.0, 6.49, 16.06], [-0.0, 9.73, 16.74], [0.0, 6.49, 18.02], [1.51, 9.73, 18.02], [-4.54, 5.21, 18.02], [1.51, 7.77, 18.02], [-0.0, 9.73, 19.3], [0.0, 6.49, 19.99], [0.0, 9.73, 21.23], [1.55, 6.49, 21.27], [1.52, 8.45, 21.33], [1.52, 11.01, 21.33], [-0.01, 6.48, 22.53], [0.01, 9.72, 23.24], [0.02, 6.53, 24.41], [1.5, 9.75, 24.47], [-4.55, 5.24, 24.59], [1.49, 7.77, 24.67], [-0.01, 9.71, 25.85], [3.02, 6.49, 6.96], [-3.02, 3.24, 8.36], [4.54, 6.49, 8.11], [-1.51, 2.02, 8.16], [-1.51, 4.47, 8.14], [3.02, 6.48, 9.51], [-3.03, 3.25, 10.27], [3.03, 6.49, 11.49], [-1.51, 3.24, 11.57], [-1.51, 5.2, 11.53], [4.54, 7.77, 11.52], [3.03, 9.73, 12.82], [3.03, 6.49, 13.5], [3.03, 9.73, 14.78], [4.54, 6.49, 14.78], [-1.51, 1.96, 14.78], [-1.51, 4.52, 14.78], [3.03, 6.49, 16.06], [3.03, 9.73, 16.74], [3.03, 6.49, 18.02], [-1.51, 3.24, 18.02], [-1.51, 5.21, 18.02], [4.54, 7.77, 18.02], [3.03, 9.73, 19.3], [3.03, 6.49, 19.99], [-3.02, 3.24, 21.25], [4.5, 6.49, 21.27], [-1.51, 1.96, 21.33], [-1.51, 4.53, 21.32], [3.03, 6.48, 22.67], [-2.99, 3.26, 23.27], [3.04, 6.46, 25.02], [-1.52, 3.26, 24.6], [-1.49, 5.26, 24.68], [4.63, 7.76, 24.76], [2.95, 9.75, 25.8], [1.82, 2.45, 37.84], [0.61, 5.05, 35.86], [1.82, 2.46, 33.87], [0.54, 5.1, 31.9], [1.82, 2.59, 29.93], [0.6, 5.01, 27.94], [-0.6, 7.64, 37.84], [-1.82, 10.24, 35.86], [-0.6, 7.65, 33.87], [-1.83, 10.25, 31.97], [-0.56, 7.77, 29.91], [-1.82, 10.35, 27.93], [0.61, 11.53, 37.84], [-0.61, 1.16, 35.86], [0.61, 11.54, 33.87], [-0.55, 1.11, 31.89], [0.58, 11.39, 29.93], [-0.61, 1.18, 28.0], [-1.81, 3.75, 37.84], [-3.03, 6.35, 35.86], [-1.81, 3.76, 33.87], [-3.02, 6.36, 31.87], [-1.82, 3.64, 29.93], [-3.03, 6.35, 28.34], [3.03, 6.34, 37.84], [1.82, 8.94, 35.86], [3.03, 6.35, 33.87], [1.83, 8.93, 31.97], [3.01, 6.34, 29.97], [1.81, 8.86, 27.88]], "relaxed_positions_A": [[-3.03, 6.49, 6.96], [-3.02, 9.73, 8.36], [-1.52, 6.49, 8.11], [-1.51, 8.5, 8.16], [-1.51, 10.96, 8.14], [-3.03, 6.48, 9.51], [3.03, 3.25, 10.27], [-3.03, 6.49, 11.49], [-1.51, 9.73, 11.57], [4.54, 5.2, 11.53], [-1.51, 7.77, 11.52], [-3.03, 9.73, 12.82], [-3.03, 6.49, 13.5], [-3.03, 9.73, 14.78], [-1.51, 6.49, 14.78], [-1.51, 8.45, 14.78], [-1.51, 11.01, 14.78], [-3.03, 6.49, 16.06], [-3.03, 9.73, 16.74], [-3.03, 6.49, 18.02], [-1.51, 9.73, 18.02], [4.54, 5.21, 18.02], [-1.51, 7.77, 18.02], [-3.03, 9.73, 19.3], [-3.03, 6.49, 19.99], [3.02, 3.25, 21.26], [-1.51, 6.49, 21.27], [-1.52, 8.45, 21.27], [-1.52, 11.01, 21.26], [-3.0, 6.48, 22.55], [3.0, 3.33, 23.22], [-3.06, 6.5, 24.54], [-1.5, 9.73, 24.43], [4.56, 5.21, 24.53], [-1.54, 7.78, 24.45], [-2.95, 9.78, 25.76], [-0.0, 0.01, 6.96], [0.0, 3.24, 8.36], [-4.54, 6.49, 8.11], [1.52, 2.02, 8.16], [1.52, 4.47, 8.14], [-0.0, 12.97, 9.51], [-0.0, 3.25, 10.27], [0.0, 0.0, 11.49], [1.51, 3.24, 11.57], [1.51, 5.2, 11.53], [-4.54, 7.77, 11.52], [0.0, 3.24, 12.82], [0.0, 0.0, 13.5], [0.0, 3.24, 14.78], [-4.54, 6.49, 14.78], [1.51, 1.96, 14.78], [1.51, 4.52, 14.78], [0.0, 0.0, 16.06], [0.0, 3.24, 16.74], [0.0, 0.0, 18.02], [1.51, 3.24, 18.02], [1.51, 5.21, 18.02], [-4.54, 7.77, 18.02], [0.0, 3.24, 19.3], [0.0, 0.0, 19.99], [-0.0, 3.24, 21.3], [-4.54, 6.49, 21.3], [1.51, 1.97, 21.28], [1.5, 4.53, 21.27], [-6.08, 6.5, 22.57], [-0.02, 3.3, 23.29], [0.05, 12.96, 24.57], [1.52, 3.25, 24.55], [1.47, 5.23, 24.7], [-4.54, 7.81, 24.37], [0.04, 3.27, 25.91], [-0.0, 6.49, 6.96], [0.0, 9.73, 8.36], [1.51, 6.49, 8.11], [1.52, 8.5, 8.16], [1.52, 10.96, 8.14], [-0.0, 6.48, 9.51], [-0.0, 9.73, 10.27], [0.0, 6.49, 11.49], [1.51, 9.73, 11.57], [-4.54, 5.2, 11.53], [1.51, 7.77, 11.52], [0.0, 9.73, 12.82], [0.0, 6.49, 13.5], [0.0, 9.73, 14.78], [1.51, 6.49, 14.78], [1.51, 8.45, 14.78], [1.51, 11.01, 14.78], [0.0, 6.49, 16.06], [0.0, 9.73, 16.74], [0.0, 6.49, 18.02], [1.51, 9.73, 18.02], [-4.54, 5.21, 18.02], [1.51, 7.77, 18.02], [0.0, 9.73, 19.3], [0.0, 6.49, 19.99], [0.0, 9.73, 21.24], [1.52, 6.49, 21.28], [1.52, 8.45, 21.27], [1.52, 11.01, 21.27], [0.02, 6.48, 22.58], [0.0, 9.69, 23.2], [-0.03, 6.54, 24.54], [1.5, 9.75, 24.46], [-4.53, 5.19, 24.35], [1.53, 7.77, 24.61], [-0.02, 9.69, 25.8], [3.02, 6.49, 6.96], [-3.02, 3.24, 8.36], [4.54, 6.49, 8.11], [-1.51, 2.02, 8.16], [-1.51, 4.47, 8.14], [3.02, 6.48, 9.51], [-3.03, 3.25, 10.27], [3.03, 6.49, 11.49], [-1.51, 3.24, 11.57], [-1.51, 5.2, 11.53], [4.54, 7.77, 11.52], [3.03, 9.73, 12.82], [3.03, 6.49, 13.5], [3.03, 9.73, 14.78], [4.54, 6.49, 14.78], [-1.51, 1.96, 14.78], [-1.51, 4.52, 14.78], [3.03, 6.49, 16.06], [3.03, 9.73, 16.74], [3.03, 6.49, 18.02], [-1.51, 3.24, 18.02], [-1.51, 5.21, 18.02], [4.54, 7.77, 18.02], [3.03, 9.73, 19.3], [3.03, 6.49, 19.99], [-3.02, 3.25, 21.28], [4.53, 6.49, 21.28], [-1.51, 1.96, 21.27], [-1.51, 4.53, 21.27], [3.01, 6.48, 22.61], [-2.99, 3.2, 23.25], [3.04, 6.47, 24.61], [-1.52, 3.26, 24.62], [-1.51, 5.23, 24.62], [4.56, 7.76, 24.66], [2.93, 9.73, 25.81], [1.88, 2.28, 37.83], [0.66, 4.88, 35.85], [1.88, 2.29, 33.86], [0.66, 4.92, 31.86], [1.97, 2.42, 30.02], [0.55, 4.72, 27.94], [-0.55, 7.47, 37.83], [-1.76, 10.07, 35.85], [-0.55, 7.48, 33.86], [-1.75, 10.09, 31.92], [-0.53, 7.52, 29.89], [-1.7, 10.11, 27.91], [0.67, 11.36, 37.83], [-0.55, 0.99, 35.85], [0.67, 11.37, 33.86], [-0.54, 0.98, 31.84], [0.63, 11.24, 30.02], [-0.32, 0.99, 28.18], [-1.76, 3.58, 37.83], [-2.97, 6.18, 35.85], [-1.76, 3.59, 33.86], [-2.96, 6.18, 31.86], [-1.81, 3.55, 29.98], [-3.14, 6.21, 28.27], [3.09, 6.17, 37.83], [1.87, 8.77, 35.85], [3.09, 6.18, 33.86], [1.87, 8.73, 31.89], [3.07, 6.16, 29.87], [1.88, 8.83, 27.87]], "largest_force_eV_per_A": 0.06}, "run_times": ["structure search with the learned potential PET-MAD and D3 (174 atoms): 316 s on 16 vCPUs (AMD EPYC).", "r²SCAN+rVV10 potentials and edges of a bulk crystal in our DFT code (6 atoms): 3 s on 16 vCPUs (AMD EPYC).", "HSE06 band edges of a bulk crystal in our DFT code (6 atoms): 5 s on 16 vCPUs (Intel Xeon).", "r²SCAN+rVV10 relaxation of a slab in our DFT code, 3 runs (144 to 174 atoms): 103 to 1,280 s each on 16 vCPUs (AMD EPYC, Intel Xeon).", "r²SCAN+rVV10 single point of a slab in our DFT code, 3 runs (144 to 174 atoms): 147 to 509 s each on 16 vCPUs (AMD EPYC, Intel Xeon).", "r²SCAN+rVV10 relaxation of a slab in our DFT code, 2 runs (30 atoms): 86 to 96 s each on 16 vCPUs (AMD EPYC).", "r²SCAN+rVV10 single point of a slab in our DFT code, 2 runs (30 atoms): 71 to 97 s each on 16 vCPUs (AMD EPYC)."]}